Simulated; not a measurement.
{"formula": "NaCmMo2O8", "space_group": "I-4", "property": "orbital make-up of the electronic states", "method": {"name": "r²SCAN, with Löwdin's projections of the states", "program": "our DFT code", "known_error": "In our tests on 61 crystals, our DFT code and VASP agreed within 0.05 eV on a centre and 1 point on a share nine times in ten, but another choice of orbitals often changes a share by 10 to 60% of itself, and typically moves a centre by 0.1 eV, or by 0.3 for an early metal's d and 0.7 for a metal's p."}, "notes": ["Our DFT code projects the states on free atoms' orbitals, made orthogonal by Löwdin's method, and our own script averages over energy, so counts and shares are approximate.", "A shell's centre is the mean energy of the middle 80% of its filled states, over all its element's atoms, and its marks are the means around their 10% and 90% points. Its count includes its share of the bonds, so a formally empty shell has one too.", "What a shell has below the lowest energy that is counted, as in the 2s bands of N, O and F, is left out, so its count can be short.", "Energies are from the valence-band top, and states are counted down to −12 eV. A shell may have gaps between its marks, so its centre is a mean and needn't be a level. Weight in a distant band can pull a mark far out, and the centre too.", "In reality the 5f states of Cm are much changed by spin–orbit coupling and by correlation, which are left out, so their figures are only a rough guide.", "The shares of the highest filled and the lowest empty state are means over any states that are degenerate with them. Those within 0.3 eV can differ, since a flatter band nearby can outweigh that state.", "The rest of the states lies in shells that aren't named, such as most elements' outer s, or in no orbital, as between the atoms. Most metals' empty p shells aren't projected on, so their neighbours' counts and shares take in part of that weight.", "The d shell of Cm is wide enough to take in part of the neighbours' states, so its weight in the filled states can be too high.", "The remaining notes are on the crystal's structure and ground state.", "Nearly all the compounds of Cm from which the hull is built are copies of like elements' compounds, so a missing competing phase is likelier than usual.", "In a wide-gap oxide of Ti, V, Nb, Ta, Mo or W, the gap in r²SCAN is typically 0 to 15% below the measured edge of absorption, by our tests.", "With spin–orbit coupling a gap in r²SCAN is usually too narrow, so it needn't be nearer the real one than the gap without.", "r²SCAN can choose the wrong magnetic order, or give one to a crystal that really has none."], "values": {"filled_shells": {"Cm 6d": {"electrons_per_atom": 1.1, "centre_eV": -3.44, "lower_mark_eV": -5.0, "upper_mark_eV": -1.3}, "Cm 5f": {"electrons_per_atom": 7.1, "centre_eV": -0.56, "lower_mark_eV": -1.9, "upper_mark_eV": -0.2}, "Mo 4d": {"electrons_per_atom": 3.4, "centre_eV": -4.26, "lower_mark_eV": -5.0, "upper_mark_eV": -3.0}, "O 2p": {"electrons_per_atom": 4.8, "centre_eV": -2.52, "lower_mark_eV": -4.7, "upper_mark_eV": -0.8}}, "shares_within_0.3_eV_of_the_valence_band_top_percent": {"Cm 5f": 67, "O 2p": 30, "Mo 4d": 1, "Cm 6d": 1, "the rest": 1}, "shares_within_0.3_eV_of_the_conduction_band_bottom_percent": {"Mo 4d": 57, "O 2p": 27, "Cm 6d": 6, "Cm 5f": 4, "the rest": 6}, "shares_of_the_highest_filled_state_percent": {"Cm 5f": 65, "O 2p": 32, "Mo 4d": 1, "Cm 6d": 1, "the rest": 2}, "shares_of_the_lowest_empty_state_percent": {"Mo 4d": 59, "O 2p": 23, "Cm 6d": 7, "the rest": 11}}, "structure": {"cell": {"a": 5.263, "c": 11.435}, "sites": [["Na", "2a", 0, 0, 0], ["Cm", "2c", 0, 0.5, 0.25], ["Mo", "2b", 0, 0, 0.5], ["Mo", "2d", 0, 0.5, 0.75], ["O", "8g", 0.1442, 0.2392, 0.4128], ["O", "8g", 0.1541, 0.7416, 0.8321]], "relaxed_in": "r²SCAN", "starting_structure": "a guess, made by putting other elements into another crystal's structure, with its cell estimated from like compounds, by learned potentials and a fit to DFT's volumes"}, "ground_state": {"method": "r²SCAN", "program": "our DFT code", "energy_above_hull_meV_per_atom": 0, "magnetic_order": "antiferromagnetic"}, "run_times": {"this_property": ["Our DFT code, r²SCAN single point with density of states (24 atoms, 4×4×4 k-mesh, 648-point k-mesh for the density of states, spin-polarised): 90 s on 16 vCPUs (AMD EPYC)."]}}